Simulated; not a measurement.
{"formula": "Ti5Mn24", "space_group": "I-43m", "property": "Bader charges", "method": {"name": "r²SCAN, with Bader's analysis of the density", "program": "our DFT code", "known_error": "In our tests on over 100 crystals, our DFT code's and VASP's mean charges of an element differed by 0.01 e in the median, and by about 0.3 e at most, in perchlorates, where our DFT code's match a calculation with all the electrons."}, "notes": ["Sites are numbered by element in the order of the structure's list, and are given only where an element's atoms differ by 0.05 e or more.", "A range is over the atoms of one site, which the magnetic order or its distortion makes unlike.", "A Bader charge is not an oxidation state: in a salt it's usually smaller, and in an alloy it also counts how the atoms share the space.", "Our own script averages the atoms' charges, and gives any maximum of the density on a bond between two like atoms of a non-metal or metalloid to those atoms.", "Electrons between the atoms, as in an electride, count as an atom's unless the density has a maximum there.", "The remaining notes are on the crystal's structure and ground state.", "r²SCAN can give a metal moments that are too large, or that the real one lacks, and can choose the wrong order.", "r²SCAN's large moments on Mn made several metals' volumes over 5% too large in our tests."], "caution": "The crystal's structure or ground state is in some doubt; see the notes after the results.", "values": {"mean_charges_e": {"Ti": 1.19, "Mn": -0.25}, "charges_of_unlike_sites_e": {"Mn1": {"from": -0.45, "to": -0.37}, "Mn2": {"from": -0.12, "to": -0.06}}, "mean_basin_volumes_Å3": {"Ti": 11.3, "Mn": 14.8}}, "structure": {"cell": {"a": 9.38}, "sites": [["Ti", "2a", 0, 0, 0], ["Ti", "8c", 0.1833, 0.1833, 0.1833], ["Mn", "24g", 0.0899, 0.0899, 0.7208], ["Mn", "24g", 0.1405, 0.1405, 0.4672]], "relaxed_in": "r²SCAN", "starting_structure": "a guess, made by putting other elements into another crystal's structure, and relaxing or resizing it with learned potentials"}, "ground_state": {"method": "r²SCAN", "program": "our DFT code", "energy_above_hull_meV_per_atom": 32, "magnetic_order": "antiferromagnetic"}, "notes_on_the_results": {"notes": ["The remaining notes are on the crystal's structure and ground state.", "The crystal lies 32 meV per atom above another structure of this formula, one built by analogy with a form of Ti₅Re₂₄, in space group I-42m.", "A non-collinear magnetic order, of which none was calculated, is likely to be lower.", "In its magnetic order, a distortion strains the crystal by up to 0.9% and shifts atoms by up to 0.07 Å, which is averaged out in the structure that is given."]}, "run_times": {"this_property": ["Our DFT code, r²SCAN single point with Bader charges (29 atoms, 6×6×6 k-mesh, spin-polarised): 10 min on 16 vCPUs (Intel Xeon)."]}}